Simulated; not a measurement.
{"formula": "TiTa3Se6", "space_group": "P6_322", "property": "band gap", "method": {"name": "HSE06, without phonons or spin–orbit coupling", "program": "dft", "known_error": "In our tests on 44 magnetic insulators of 3d metals, HSE06 missed the measured gap, mostly an edge of absorption, by 0.7 eV on average, and was usually too wide."}, "notes": ["The least direct gap is taken within one spin.", "HSE06 can hold up moments and open a false gap in a compound that is really a metal, as many with one d electron or a mixed valence are.", "HSE06 with spin–orbit coupling isn't set up here for magnets.", "Spin–orbit coupling, which is left out, may change this gap.", "The remaining notes are on the crystal's structure and ground state.", "Without a U, r²SCAN can turn an insulating sulfide or selenide with moments into a metal, as r²SCAN did GaV₄S₈ in our tests, though most such metals had no gap in HSE06 either.", "r²SCAN can give a metal moments that are too large, or that the real one lacks, and can choose the wrong order."], "caution": "The crystal's structure or ground state is in some doubt; see the notes after the results.", "values": {"band_gap_eV": 0.1, "gap_type": "indirect", "valence_top_at": "Γ", "conduction_bottom_at": "M", "least_direct_gap_eV": 0.44, "least_direct_gap_at": "Γ", "band_gap_with_spin_orbit_eV": null}, "structure": {"cell": {"a": 6.005, "c": 13.156}, "sites": [["Ti", "2c", "1/3", "2/3", 0.25], ["Ta", "2a", 0, 0, 0], ["Ta", "4f", "1/3", "2/3", 0.0001], ["Se", "12i", 0.0034, 0.333, 0.8733]], "relaxed_in": "r²SCAN", "starting_structure": "a guess, made by putting other elements into another crystal's structure, and relaxing or resizing it with learned potentials"}, "ground_state": {"method": "r²SCAN", "program": "dft", "energy_above_hull_meV_per_atom": 0, "band_gap_eV": 0.0, "band_gap_with_spin_orbit_eV": 0.0, "magnetic_order": "ferromagnetic", "kind_of_order_is_decided_in_this_method": false}, "notes_on_the_results": {"notes": ["Both edges belong to the majority spin.", "The remaining notes are on the crystal's structure and ground state.", "The magnetic order is undecided, since the lowest states are too close to rank with confidence."]}, "run_times": {"this_property": ["HSE06 single point with band energies, 3 runs (20 atoms, 50 k-points, bands at 5 k-points, spin-polarised): 2.8 to 8.2 min each on 32 vCPUs, summing to 15 min.", "PBEsol+U single point, 2 runs (20 atoms, 12 k-points, spin-polarised): 40 to 48 s each on 4 vCPUs (Intel Xeon).", "PBEsol+U search for the lowest filling of the orbitals (20 atoms, 12 k-points, spin-polarised, light settings): 3.5 min on 4 vCPUs (Intel Xeon).", "Together these used 8.2 vCPU-hours."]}}